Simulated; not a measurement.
{"reaction": "Ta(N(CH3)2)5 + SiH2Cl2 → Ta(N(CH3)2)4Cl + SiH2ClN(CH3)2", "what": "Exchange of ligands in the gas: N(CH3)2 on Ta changes places with Cl on the Si of SiH2Cl2.", "about": "One reaction of two uncharged molecules in the gas. The first is a precursor for atomic layer or chemical vapour deposition, a fragment of one or the product of its earlier exchanges, and the other a co-reactant, etchant, by-product or radical that it may meet. Such reactions run where doses overlap, and are only analogues of those on a surface. The reaction was listed by rule, so the same pair may react faster in another way, and its molecules may never have been made. Each is taken as a monomer, though some, such as BH3 and many of Al's, dimerise. Formulas show which atoms are joined, and no multiple bonds.", "method": {"program": "PySCF 2.15.1, in Gaussian basis sets with density fitting. Elements beyond Kr have scalar-relativistic core potentials, and lighter ones no relativity.", "search": "The learned potential OrbMol-v2 searched each molecule's shapes, conformers and spins. It sought the path from random guesses with the bonds half made, and by drawing the free molecules together, and followed each saddle down on both sides. Isomers of one complex are taken to interconvert freely.", "structures": "The lowest few forms of each molecule and the lowest path's saddles were relaxed in ωB97X-D3(BJ), in def2-TZVP with def2-SVP on C and H. So were that path's intermediates, and the reactants' complex and the deepest one where the potential binds them by over 34 kJ/mol, in one whole spin. That functional also gave the harmonic vibrations (by finite differences), the dipoles, the Mayer bond orders and the Hirshfeld charges, whose free atoms are spherical, spin-restricted Hartree–Fock ones.", "energies": "Single points on those structures in def2-TZVPD, with no counterpoise correction. ωB97M-V is the main method, and each molecule has the spin that is lowest in it. Open shells are unrestricted, and so is a singlet saddle, pair's complex or molecule with a partly filled d shell, where ωB97X-D3(BJ) finds that lower. Those states were tested for stability only in that functional, from which the others start. The d⁰ molecules of Cr, Ru and Os were tested too, unless a doubt says otherwise, but are taken as open shells only where all four functionals prefer that by 8 kJ/mol or more, since exact exchange favours it. Other singlet molecules are restricted and untested. r²SCAN has no exact exchange, and usually puts barriers too low. Spin–orbit coupling is left out, but for the levels of free O, OH and halogen atoms, which are from separate first-order PBE0 runs in our DFT code.", "thermal_terms": "Ideal gases at 1 bar, of rigid rotors with unscaled harmonic vibrations, each in one conformer. The entropy of modes under about 100 cm⁻¹ is damped by Grimme's formula. All the methods share these terms.", "rates": "Transition-state theory from the free reactants over each saddle, with Eckart's tunnelling. That is in series with their meeting, as hard spheres 5 Å across, and with the products' parting, by detailed balance with such a meeting (or for a single product, with its falling apart at kT/h). They're forward rates, in the limit of high pressure, with any complex in a steady state. An error of 10 kJ/mol changes one eightfold at 300 °C. The shared entropies' error can be tenfold too, and isn't in the spread."}, "known_errors": ["Against measurements on small molecules, ωB97M-V missed three of our five marks. Its reaction enthalpies are off by 7 kJ/mol on average (8%) in 27 cases with no transition metal, which passed, and by 20 (24%) in 14 with one, which missed. Its 16 rates of abstraction are off threefold on average, which passed. Its 12 other rates are off twentyfold, and their changes between like cases by 106%, which missed. The worst are its only two of transition metals: Ti(NMe2)4 with NH3 is ten million times too slow, for no known reason, and Fe(CO)4 with H2, which changes spin, 20,000 times too fast. Its 20 activation energies are off by 7 kJ/mol (42%), which missed. In that order CCSD(T), which lacks that Ti case, is off by 6%, 16%, elevenfold, eightfold and 21%. Four more cases have no calculated rate. Nearly all the rates are of silanes and germanes, and none is of Mo, W, Ru, Rh or Ir, nor of an exchange between centres, a silylation, an addition to an oxo or a transfer of O.", "In 47 random cases with a rate, most of them small, a separate search from other random starts gave one over ten times higher in 1 (2%), by 300,000 times, and over ten times lower in 2.", "DFT refines only the potential's lowest saddle for a stage, unless that fails. "], "molecules": {"Ta(N(CH3)2)5": {"spin": "singlet", "reacting_bonds": ["Ta–N 2.02 Å, order 1.10"], "charges_e": ["Ta +0.73"], "dipole_D": 0.64, "symmetry_number": 2}, "SiH2Cl2": {"spin": "singlet", "reacting_bonds": ["Si–Cl 2.04 Å, order 1.18"], "charges_e": ["Si +0.35"], "dipole_D": 1.23, "symmetry_number": 2}, "Ta(N(CH3)2)4Cl": {"spin": "singlet", "reacting_bonds": ["Ta–Cl 2.46 Å, order 0.92"], "charges_e": ["Ta +0.70"], "dipole_D": 3.77, "symmetry_number": 1}, "SiH2ClN(CH3)2": {"spin": "singlet", "reacting_bonds": ["Si–N 1.70 Å, order 1.21"], "charges_e": ["Si +0.36"], "dipole_D": 2.21, "symmetry_number": 1}}, "reaction_enthalpy_at_298_K_kJ_mol": {"ωB97M-V": -73.9, "PW6B95-D3(BJ)": -71.9, "PBE0-D3(BJ)": -79.2, "r²SCAN-D4": -75.3, "range": "7.3 kJ/mol, 10% of their mean size", "signs": "agree"}, "of_which_zero_point_kJ_mol": -0.4, "reaction_entropy_at_298_K_J_mol_K": 44.3, "ωB97M-V_reaction_free_energy_at_1_bar_kJ_mol": {"100 °C": -89.4, "200 °C": -92.2, "300 °C": -94.8, "400 °C": -97.2}, "paths": [{"whole_spin": "singlet", "tries": 296, "path": "The lowest found. A lower one may exist.", "stages": [{"saddle_between": "the reactants' complex and an intermediate with both the old and the new bonds, by descents in DFT", "imaginary_mode_cm-1": "79i", "enthalpy_over_the_free_reactants_at_298_K_kJ_mol": {"ωB97M-V": 3.6, "PW6B95-D3(BJ)": 1.0, "PBE0-D3(BJ)": 10.7, "r²SCAN-D4": 14.6, "range": "13.6 kJ/mol, of values near zero", "signs": "too near zero to tell"}, "of_which_zero_point_kJ_mol": 10.1, "entropy_at_298_K_J_mol_K": -205.8, "parting": ["Ta–N 2.13 Å, order 0.76", "Si–Cl 2.06 Å, order 1.03"], "forming": ["Ta–Cl 3.07 Å, order 0.23", "Si–N 2.80 Å, order 0.14"], "charge_on_the_first_reactants_atoms_e": -0.02, "structure_Å": "Ta 0.00 0.00 0.00; C 1.11 -2.51 1.68; H 0.79 -3.50 1.30; H 0.39 -2.21 2.45; H 2.09 -2.65 2.18; N 1.20 -1.53 0.62; C 2.29 -1.89 -0.29; H 3.26 -1.83 0.23; H 2.18 -2.92 -0.67; H 2.32 -1.22 -1.15; C 0.97 0.41 2.98; H 0.60 0.14 3.99; H 1.66 -0.37 2.64; H 1.55 1.35 3.10; N -0.13 0.61 2.04; C -0.82 1.82 2.45; H -1.09 1.78 3.53; H -1.75 1.97 1.89; H -0.18 2.72 2.31; C -1.25 -0.64 -2.78; H -1.36 0.45 -2.75; H -0.68 -0.91 -3.69; H -2.27 -1.08 -2.90; N -0.59 -1.15 -1.59; C -0.54 -2.60 -1.67; H 0.03 -2.93 -2.55; H -1.56 -3.02 -1.76; H -0.08 -3.03 -0.77; C -1.42 2.67 -0.54; H -1.66 3.01 -1.56; H -0.40 2.99 -0.30; H -2.11 3.21 0.15; N -1.56 1.23 -0.44; C -2.95 0.85 -0.62; H -3.06 -0.24 -0.69; H -3.36 1.29 -1.55; H -3.59 1.21 0.21; C 1.45 1.63 -2.10; H 1.57 2.73 -2.15; H 0.52 1.38 -2.64; H 2.30 1.18 -2.65; N 1.39 1.18 -0.73; C 2.57 1.56 0.04; H 2.66 2.66 0.10; H 3.49 1.17 -0.44; H 2.51 1.15 1.05; Cl -3.73 -2.05 3.93; Si -2.25 -0.98 2.95; H -1.08 -1.12 3.83; H -2.85 0.34 2.73; Cl -2.05 -1.97 1.15"}, {"saddle_between": "an intermediate with both the old and the new bonds and the products' complex, by descents on the potential, whose saddle is like this one", "imaginary_mode_cm-1": "83i", "enthalpy_over_the_free_reactants_at_298_K_kJ_mol": {"ωB97M-V": -22.7, "PW6B95-D3(BJ)": -29.7, "PBE0-D3(BJ)": -17.3, "r²SCAN-D4": -11.9, "range": "17.8 kJ/mol, 87% of their mean size", "signs": "agree"}, "of_which_zero_point_kJ_mol": 17.4, "entropy_at_298_K_J_mol_K": -234.4, "parting": ["Ta–N 2.36 Å, order 0.35", "Si–Cl 2.32 Å, order 0.65"], "forming": ["Ta–Cl 2.58 Å, order 0.56", "Si–N 1.89 Å, order 0.75"], "charge_on_the_first_reactants_atoms_e": 0.18, "structure_Å": "Ta 0.00 0.00 0.00; C -1.49 -2.33 1.10; H -1.48 -3.30 0.58; H -2.22 -1.69 0.58; H -1.85 -2.51 2.13; N -0.16 -1.72 1.11; C 0.76 -2.66 1.71; H 0.55 -2.81 2.79; H 0.68 -3.66 1.23; H 1.80 -2.34 1.60; C 1.40 0.21 2.94; H 0.43 -0.12 3.34; H 1.99 -0.68 2.72; H 1.93 0.79 3.72; N 1.23 1.04 1.73; C 0.70 2.34 2.16; H -0.26 2.22 2.68; H 0.56 3.00 1.30; H 1.40 2.83 2.86; C -0.89 -0.53 -2.92; H -1.11 0.54 -2.84; H -0.17 -0.68 -3.75; H -1.83 -1.05 -3.20; N -0.38 -1.06 -1.66; C -0.04 -2.46 -1.85; H 0.72 -2.58 -2.64; H -0.93 -3.05 -2.15; H 0.36 -2.89 -0.92; C -2.26 0.68 1.94; H -2.51 1.68 2.33; H -1.52 0.22 2.62; H -3.17 0.07 1.99; N -1.74 0.75 0.59; C -2.76 1.21 -0.34; H -2.36 1.33 -1.35; H -3.18 2.19 -0.02; H -3.60 0.49 -0.39; C 1.34 1.52 -2.33; H 0.87 1.93 -3.24; H 1.64 0.49 -2.52; H 2.25 2.11 -2.13; N 0.41 1.59 -1.20; C -0.07 2.95 -1.06; H -0.56 3.28 -2.00; H 0.75 3.66 -0.86; H -0.81 3.03 -0.26; Cl 5.01 0.97 0.60; Si 2.97 1.39 1.05; H 2.65 2.44 0.08; H 3.36 1.94 2.38; Cl 2.52 -0.56 -0.12"}], "lowest_complexes_found": [{"what": "an intermediate with both the old and the new bonds", "enthalpy_over_the_free_reactants_at_298_K_kJ_mol": {"ωB97M-V": -24.9, "PW6B95-D3(BJ)": -33.0, "PBE0-D3(BJ)": -18.9, "r²SCAN-D4": -12.6, "range": "20.4 kJ/mol, 91% of their mean size", "signs": "agree"}, "entropy_at_298_K_J_mol_K": -223.5, "parting": ["Ta–N 2.33 Å, order 0.40", "Si–Cl 2.21 Å, order 0.78"], "forming": ["Ta–Cl 2.64 Å, order 0.49", "Si–N 1.94 Å, order 0.68"], "charge_on_the_first_reactants_atoms_e": 0.18}]}], "rates": {"°C": [100, 200, 300, 400], "log10_rate_constant_cm3_per_molecule_and_s": {"ωB97M-V": [-17.7, -17.5, -17.3, -17.1], "PW6B95-D3(BJ)": [-17.3, -17.2, -17.0, -16.9], "PBE0-D3(BJ)": [-18.7, -18.2, -17.9, -17.7], "r²SCAN-D4": [-19.3, -18.7, -18.3, -18.0], "range": [2.0, 1.5, 1.3, 1.1]}, "ωB97M-V_log10_chance_per_collision": [-8.1, -7.9, -7.8, -7.7], "ωB97M-V_limited_at_300_°C_by": "a saddle", "ωB97M-V_tunnelling_factor_at_the_highest_saddle": [1.0, 1.0, 1.0, 1.0]}, "doubts": ["Some of these results are doubtful; see the notes after them."], "notes_on_the_results": {"doubts": ["Its highest saddle lies below the free reactants in electronic energy, where transition-state theory overstates the rate. No barrier was sought on the way into the complex before it."]}, "run_times": ["search over shapes, conformers and spins, with the learned potential OrbMol-v2, 2 runs (38 to 46 atoms): 142 to 223 s each on 16 vCPUs (Intel Xeon).", "ωB97X-D3(BJ) relaxations and vibrations, and single points in four functionals, in PySCF, 2 runs (38 to 46 atoms): 5,223 to 8,512 s each on 32 vCPUs (AMD EPYC).", "search over shapes, conformers and spins, with the learned potential OrbMol-v2, 2 runs (5 to 13 atoms): 13 to 32 s each on 4 vCPUs (AMD EPYC, Intel Xeon).", "ωB97X-D3(BJ) relaxations and vibrations, and single points in four functionals, in PySCF (5 atoms): 66 s on 4 vCPUs (AMD EPYC).", "ωB97X-D3(BJ) relaxations and vibrations, and single points in four functionals, in PySCF (13 atoms): 227 s on 8 vCPUs (Intel Xeon).", "search for a reaction's path, with the learned potential OrbMol-v2 (51 atoms): 5,310 s on 16 vCPUs (AMD EPYC).", "ωB97X-D3(BJ) saddle search and vibrations, and single points in four functionals, in PySCF, 2 runs (51 atoms): 16,019 to 34,103 s each on 32 vCPUs (AMD EPYC).", "ωB97X-D3(BJ) relaxation of a complex, its vibrations, and single points in four functionals, in PySCF (51 atoms): 22,932 s on 32 vCPUs (Intel Xeon).", "search for a reaction's path, with the learned potential OrbMol-v2 (51 atoms): 3,894 s on 32 vCPUs (AMD EPYC)."]}